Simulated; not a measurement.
{"reaction": "RhCl(CO) + CH4 → RhH(CH3)Cl(CO)", "what": "Oxidative addition in the gas: the metal inserts into the C–H bond of CH4.", "about": "One reaction of two uncharged molecules in the gas. The first is a precursor for atomic layer or chemical vapour deposition, a fragment of one or the product of its earlier exchanges, and the other a co-reactant, etchant, by-product or radical that it may meet. Such reactions run where doses overlap, and are only analogues of those on a surface. The reaction was listed by rule, so the same pair may react faster in another way, and its molecules may never have been made. Each is taken as a monomer, though some, such as BH3 and many of Al's, dimerise. Formulas show which atoms are joined, and no multiple bonds.", "method": {"program": "PySCF 2.15.1, in Gaussian basis sets with density fitting. Elements beyond Kr have scalar-relativistic core potentials, and lighter ones no relativity.", "search": "The learned potential OrbMol-v2 searched each molecule's shapes, conformers and spins. It sought the path from random guesses with the bonds half made, and by drawing the free molecules together, and followed each saddle down on both sides. Isomers of one complex are taken to interconvert freely.", "structures": "The lowest few forms of each molecule and the lowest path's saddles were relaxed in ωB97X-D3(BJ), in def2-TZVP with def2-SVP on C and H. So were that path's intermediates, and the reactants' complex and the deepest one where the potential binds them by over 34 kJ/mol, in one whole spin. That functional also gave the harmonic vibrations (by finite differences), the dipoles, the Mayer bond orders and the Hirshfeld charges, whose free atoms are spherical, spin-restricted Hartree–Fock ones.", "energies": "Single points on those structures in def2-TZVPD, with no counterpoise correction. ωB97M-V is the main method, and each molecule has the spin that is lowest in it. Open shells are unrestricted, and so is a singlet saddle, pair's complex or molecule with a partly filled d shell, where ωB97X-D3(BJ) finds that lower. Those states were tested for stability only in that functional, from which the others start. The d⁰ molecules of Cr, Ru and Os were tested too, unless a doubt says otherwise, but are taken as open shells only where all four functionals prefer that by 8 kJ/mol or more, since exact exchange favours it. Other singlet molecules are restricted and untested. r²SCAN has no exact exchange, and usually puts barriers too low. Spin–orbit coupling is left out, but for the levels of free O, OH and halogen atoms, which are from separate first-order PBE0 runs in our DFT code.", "CCSD(T)": "On restricted Hartree–Fock orbitals with a frozen core, in def2-TZVPP, plus MP2's change on going to def2-QZVPP. It isn't extrapolated to a complete basis. Transition metals' outer s and p shells, and the d shells of Ga to Br and In to I, are correlated in these valence bases with no counterpoise correction, which overbinds their saddles and complexes (by up to 26 kJ/mol, or 39%, in a few tests in MP2).", "thermal_terms": "Ideal gases at 1 bar, of rigid rotors with unscaled harmonic vibrations, each in one conformer. The entropy of modes under about 100 cm⁻¹ is damped by Grimme's formula. All the methods share these terms.", "rates": "Transition-state theory from the free reactants over each saddle, with Eckart's tunnelling. That is in series with their meeting, as hard spheres 5 Å across, and with the products' parting, by detailed balance with such a meeting (or for a single product, with its falling apart at kT/h). They're forward rates, in the limit of high pressure, with any complex in a steady state. An error of 10 kJ/mol changes one eightfold at 300 °C. The shared entropies' error can be tenfold too, and isn't in the spread."}, "known_errors": ["Against measurements on small molecules, ωB97M-V missed three of our five marks. Its reaction enthalpies are off by 7 kJ/mol on average (8%) in 27 cases with no transition metal, which passed, and by 20 (24%) in 14 with one, which missed. Its 16 rates of abstraction are off threefold on average, which passed. Its 12 other rates are off twentyfold, and their changes between like cases by 106%, which missed. The worst are its only two of transition metals: Ti(NMe2)4 with NH3 is ten million times too slow, for no known reason, and Fe(CO)4 with H2, which changes spin, 20,000 times too fast. Its 20 activation energies are off by 7 kJ/mol (42%), which missed. In that order CCSD(T), which lacks that Ti case, is off by 6%, 16%, elevenfold, eightfold and 21%. Four more cases have no calculated rate. Nearly all the rates are of silanes and germanes, and none is of Mo, W, Ru, Rh or Ir, nor of an exchange between centres, a silylation, an addition to an oxo or a transfer of O.", "In 47 random cases with a rate, most of them small, a separate search from other random starts gave one over ten times higher in 1 (2%), by 300,000 times, and over ten times lower in 2.", "DFT refines only the potential's lowest saddle for a stage, unless that fails. "], "molecules": {"RhCl(CO)": {"spin": "triplet", "other_spins_over_it_kJ_mol": {"singlet, as one determinant that mixes spins (⟨S²⟩ is 0.80 in ωB97M-V), so the pure spin's gap can be twice this": {"ωB97M-V": 21.3, "PW6B95-D3(BJ)": 18.3, "PBE0-D3(BJ)": 21.6, "r²SCAN-D4": 25.5}}, "charges_e": ["Rh +0.40"], "dipole_D": 4.34, "symmetry_number": 1}, "CH4": {"spin": "singlet", "reacting_bonds": ["C–H 1.10 Å, order 1.00"], "dipole_D": 0.0, "symmetry_number": 12}, "RhH(CH3)Cl(CO)": {"spin": "singlet", "reacting_bonds": ["Rh–C 2.01 Å, order 1.08", "Rh–H 1.50 Å, order 0.96"], "charges_e": ["Rh +0.37"], "dipole_D": 3.59, "symmetry_number": 1}}, "the_parted_bond_in_the_product": "C–H 2.50 Å, order 0.04", "reaction_enthalpy_at_298_K_kJ_mol": {"ωB97M-V": -35.5, "PW6B95-D3(BJ)": -43.1, "PBE0-D3(BJ)": -51.9, "r²SCAN-D4": -88.9, "CCSD(T)": -73.3, "range": "53.4 kJ/mol, 91% of their mean size", "signs": "agree"}, "of_which_zero_point_kJ_mol": 3.1, "reaction_entropy_at_298_K_J_mol_K": -127.2, "ωB97M-V_reaction_free_energy_at_1_bar_kJ_mol": {"100 °C": 11.9, "200 °C": 24.3, "300 °C": 36.5, "400 °C": 48.5}, "paths": [{"whole_spin": "singlet", "tries": 192, "path": "The lowest found. A lower one may exist.", "stages": [{"saddle_between": "the reactants' complex and the product, by descents in DFT", "imaginary_mode_cm-1": "863i", "enthalpy_over_the_free_reactants_at_298_K_kJ_mol": {"ωB97M-V": 13.0, "PW6B95-D3(BJ)": 7.0, "PBE0-D3(BJ)": -1.6, "r²SCAN-D4": -26.7, "CCSD(T)": -19.2, "range": "39.7 kJ/mol, 294% of their mean size", "signs": "differ"}, "of_which_zero_point_kJ_mol": -0.3, "entropy_at_298_K_J_mol_K": -129.0, "parting": ["C–H 1.48 Å, order 0.34"], "forming": ["Rh–C 2.10 Å, order 0.76", "Rh–H 1.54 Å, order 0.69"], "charge_on_the_first_reactants_atoms_e": -0.07, "structure_Å": "Rh 0.00 0.00 0.00; C -1.07 1.37 0.66; O -1.71 2.23 1.07; Cl 1.11 -1.79 -0.83; C 1.67 1.28 -0.07; H 1.45 1.56 -1.11; H 1.69 2.18 0.56; H 2.62 0.74 -0.04; H 1.07 0.46 1.01"}]}, {"whole_spin": "triplet", "tries": 192, "path": "The lowest found. A lower one may exist.", "stages": [{"saddle_between": "the reactants' complex and the product, by descents in DFT", "imaginary_mode_cm-1": "217i", "enthalpy_over_the_free_reactants_at_298_K_kJ_mol": {"ωB97M-V": 123.5, "PW6B95-D3(BJ)": 122.3, "PBE0-D3(BJ)": 112.7, "r²SCAN-D4": 82.2, "CCSD(T)": 106.9, "range": "41.3 kJ/mol, 38% of their mean size", "signs": "agree"}, "of_which_zero_point_kJ_mol": -9.0, "entropy_at_298_K_J_mol_K": -103.4, "parting": ["C–H 1.90 Å, order 0.19"], "forming": ["Rh–C 2.08 Å, order 0.84", "Rh–H 1.56 Å, order 0.77"], "charge_on_the_first_reactants_atoms_e": 0.06, "spin_on_them": 1.75, "structure_Å": "Rh 0.00 0.00 0.00; C -0.35 1.15 1.58; O -0.59 1.88 2.41; Cl 2.19 -0.52 0.41; C -0.73 -0.47 -1.88; H -0.91 1.03 -0.74; H -0.76 0.27 -2.69; H -1.72 -0.95 -1.76; H 0.05 -1.23 -2.09"}], "lowest_complexes_found": [{"what": "the reactants' complex", "enthalpy_over_the_free_reactants_at_298_K_kJ_mol": {"ωB97M-V": -10.7, "PW6B95-D3(BJ)": -9.2, "PBE0-D3(BJ)": -10.0, "r²SCAN-D4": -14.5, "range": "5.3 kJ/mol, 48% of their mean size", "signs": "agree"}, "entropy_at_298_K_J_mol_K": -81.9, "parting": ["C–H 1.10 Å, order 0.95"], "forming": ["Rh–C 2.92 Å, order 0.12", "Rh–H 2.52 Å, order 0.05"], "charge_on_the_first_reactants_atoms_e": -0.04, "spin_on_them": 1.95}]}], "rates": {"whole_spin": "singlet", "°C": [100, 200, 300, 400], "log10_rate_constant_cm3_per_molecule_and_s": {"ωB97M-V": [-14.7, -14.2, -13.8, -13.5], "PW6B95-D3(BJ)": [-13.9, -13.6, -13.3, -13.0], "PBE0-D3(BJ)": [-12.8, -12.7, -12.5, -12.4], "r²SCAN-D4": [-9.6, -10.0, -10.3, -10.5], "CCSD(T)": [-10.5, -10.8, -11.0, -11.1], "range": [5.1, 4.2, 3.5, 3.0]}, "ωB97M-V_log10_chance_per_collision": [-5.5, -5.0, -4.7, -4.4], "ωB97M-V_limited_at_300_°C_by": "a saddle", "ωB97M-V_tunnelling_factor_at_the_highest_saddle": [1.6, 1.4, 1.2, 1.2]}, "doubts": ["A single product has to lose its energy in collisions, so at a reactor's low pressure the rate can be far lower, or the product may fall apart in another way.", "Some of these results are doubtful; see the notes after them."], "notes_on_the_results": {"doubts": ["A complex has an imaginary mode, of 176i cm⁻¹, which is counted as real. A lower structure may lie near.", "The rate is the singlet path's, which the reactants in their lowest spins can reach only by a change of spin. That crossing wasn't calculated, and can make it far slower.", "The triplet path, which the reactants enter with no crossing, gives a log10 rate constant of -22.7 at 300 °C in ωB97M-V, which is what would remain if they never crossed on the way in."]}, "run_times": ["search over shapes, conformers and spins, with the learned potential OrbMol-v2, 3 runs (4 to 9 atoms): 9 to 29 s each on 4 vCPUs (Intel Xeon).", "ωB97X-D3(BJ) relaxations and vibrations, and single points in four functionals, in PySCF (4 atoms): 345 s on 16 vCPUs (Intel Xeon).", "ωB97X-D3(BJ) relaxations and vibrations, and single points in four functionals, in PySCF (5 atoms): 15 s on 4 vCPUs (AMD EPYC).", "ωB97X-D3(BJ) relaxations and vibrations, and single points in four functionals, in PySCF (9 atoms): 261 s on 8 vCPUs (AMD EPYC).", "search for a reaction's path, with the learned potential OrbMol-v2, 4 runs (9 atoms): 174 to 300 s each on 16 vCPUs (AMD EPYC).", "ωB97X-D3(BJ) saddle search and vibrations, and single points in four functionals, in PySCF, 2 runs (9 atoms): 398 to 1,198 s each on 8 vCPUs (AMD EPYC, Intel Xeon).", "CCSD(T) in a triple-zeta basis, and MP2 in that and a quadruple-zeta one, in PySCF, 3 runs (4 to 9 atoms): 470 to 707 s each on 8 vCPUs (AMD EPYC, Intel Xeon).", "ωB97X-D3(BJ) relaxation of a complex, its vibrations, and single points in four functionals, in PySCF (9 atoms): 754 s on 8 vCPUs (AMD EPYC).", "CCSD(T) in a triple-zeta basis, and MP2 in that and a quadruple-zeta one, in PySCF (9 atoms): 3,859 s on 16 vCPUs (AMD EPYC).", "CCSD(T) in a triple-zeta basis, and MP2 in that and a quadruple-zeta one, in PySCF (5 atoms): 7 s on 4 vCPUs (AMD EPYC)."]}